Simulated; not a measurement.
{"formula": "CsAlSi3O8", "space_group": "P-1", "property": "orbital make-up of the electronic states", "method": {"name": "r²SCAN, with Löwdin's projections of the states", "program": "our DFT code", "known_error": "In our tests on 61 crystals, our DFT code and VASP agreed within 0.05 eV on a centre and 1 point on a share nine times in ten, but another choice of orbitals often changes a share by 10 to 60% of itself, and typically moves a centre by 0.1 eV, or by 0.3 for an early metal's d and 0.7 for a metal's p."}, "notes": ["Our DFT code projects the states on free atoms' orbitals, made orthogonal by Löwdin's method, and our own script averages over energy, so counts and shares are approximate.", "A shell's centre is the mean energy of the middle 80% of its filled states, over all its element's atoms, and its marks are the means around their 10% and 90% points. Its count includes its share of the bonds, so a formally empty shell has one too.", "What a shell has below the lowest energy that is counted, as in the 2s bands of N, O and F, is left out, so its count can be short.", "Energies are from the valence-band top, and states are counted down to −12 eV, or −17 for Cs 5p. A shell may have gaps between its marks, so its centre is a mean and needn't be a level. Weight in a distant band can pull a mark far out, and the centre too.", "The shares of the highest filled and the lowest empty state are means over any states that are degenerate with them. Those within 0.3 eV can differ, since a flatter band nearby can outweigh that state.", "The empty d shell of Cs isn't projected on, so the other atoms' shares take in part of that weight.", "These states are calculated without spin–orbit coupling, which would split Cs 5p.", "The remaining notes are on the crystal's structure and ground state.", "The gap in r²SCAN is typically 20 to 30% too narrow, by our tests."], "caution": "Some of these results are doubtful; see the notes after them.", "values": {"filled_shells": {"Cs 5p": {"electrons_per_atom": 5.9, "centre_eV": -5.56, "lower_mark_eV": -5.9, "upper_mark_eV": -4.2}, "Al 3p": {"electrons_per_atom": 0.7, "centre_eV": -3.4, "lower_mark_eV": -5.5, "upper_mark_eV": -1.2}, "Si 3p": {"electrons_per_atom": 0.9, "centre_eV": -4.52, "lower_mark_eV": -6.8, "upper_mark_eV": -1.9}, "O 2p": {"electrons_per_atom": 5.2, "centre_eV": -2.6, "lower_mark_eV": -6.3, "upper_mark_eV": -0.6}}, "shares_within_0.3_eV_of_the_valence_band_top_percent": {"O 2p": 98, "Si 3p": 1, "the rest": 2}, "shares_within_0.3_eV_of_the_conduction_band_bottom_percent": {"O 2p": 2, "Si 3p": 1, "Al 3p": 1, "the rest": 96}, "shares_of_the_highest_filled_state_percent": {"O 2p": 98, "the rest": 1}, "shares_of_the_lowest_empty_state_percent": {"O 2p": 1, "the rest": 99}}, "structure": {"cell": {"a": 7.319, "b": 7.81, "c": 8.038, "alpha": 109.15, "beta": 105.25, "gamma": 104.8}, "sites": [["Cs", "2i", 0.1609, 0.3053, 0.3015], ["Al", "2i", 0.2161, 0.8125, 0.2078], ["Si", "2i", 0.2319, 0.206, 0.8218], ["Si", "2i", 0.3385, 0.6126, 0.8609], ["Si", "2i", 0.3485, 0.8545, 0.6182], ["O", "2i", 0.0182, 0.1578, 0.8471], ["O", "2i", 0.2186, 0.6512, -0.0006], ["O", "2i", 0.236, 0.0093, 0.6734], ["O", "2i", 0.2598, 0.7368, 0.3909], ["O", "2i", 0.2767, 0.3767, 0.7452], ["O", "2i", 0.2764, 0.6897, 0.6975], ["O", "2i", 0.4085, 0.0396, 0.2859], ["O", "2i", 0.4142, 0.2855, 0.0288]], "relaxed_in": "r²SCAN", "starting_structure": "a guess, made by putting other elements into another crystal's structure, and relaxing or resizing it with learned potentials"}, "ground_state": {"method": "r²SCAN", "program": "our DFT code", "energy_above_hull_meV_per_atom": 1, "magnetic_order": "none"}, "notes_on_the_results": {"notes": ["The highest energy at which Cs 5p holds most of the states is −5.45 eV, with no empty range between that and the next filled states.", "The rest of the states lies in shells that aren't named, such as most elements' outer s, or in no orbital, as between the atoms. At the conduction-band bottom it is so large that the named shells are a poor description. Most metals' empty p shells aren't projected on, so their neighbours' counts and shares take in part of that weight."]}, "run_times": {"this_property": ["Our DFT code, r²SCAN single point with density of states (26 atoms, 4×4×4 k-mesh, 576-point k-mesh for the density of states): 2.5 min on 16 vCPUs (Intel Xeon)."]}}